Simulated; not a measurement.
{"formula": "PdTi3S6", "space_group": "P-31c", "property": "plasma frequency and Fermi velocity", "method": {"name": "r²SCAN", "program": "The DFT code and BoltzTraP2 26.3.1", "known_error": "In our tests on 28 metals, its plasma frequencies missed the measured ones by 13% in the median and were mostly too high, most of all in the magnets Fe and FeSn, at 1.7 and 2.6 times the measured."}, "notes": ["BoltzTraP2 interpolated the bands from 213 irreducible k-points. The sums over the Fermi surface are at 300 K, without spin–orbit coupling. The plasma frequency is Drude's, unscreened. All electrons are taken to have one mean free path λ, which isn't calculated. Correlations that make electrons heavier are left out."], "values": {"plasma_frequency_eV": 1.78, "rms_fermi_velocity_1e5_m_per_s": 2.77, "resistivity_times_mean_free_path_1e-16_ohm_m2": 45.2, "lowest_plasma_frequency_eV": 1.61, "highest_plasma_frequency_eV": 2.09, "resistivity_times_mean_free_path_along_best_axis_1e-16_ohm_m2": 34.3, "resistivity_times_mean_free_path_along_worst_axis_1e-16_ohm_m2": 53.7}, "structure": {"cell": {"a": 5.938, "c": 11.852}, "sites": [["Pd", "2c", "1/3", "2/3", 0.25], ["Ti", "2b", 0, 0, 0], ["Ti", "4f", "1/3", "2/3", 0.5061], ["S", "12i", 0, 0.3316, 0.6199]], "relaxed_in": "r²SCAN", "starting_structure": "a guess, made by putting other elements into another crystal's structure, and relaxing or resizing it with learned potentials"}, "ground_state": {"method": "r²SCAN", "program": "dft", "energy_above_hull_meV_per_atom": 0, "magnetic_order": "none"}, "notes_on_the_results": {"notes": ["The plasma frequency is 1.61 eV in the ab plane and 2.09 along c, with a root mean square of 1.78. On their own k-mesh, these sums have 0.29 states per eV and atom at the Fermi level.", "The resistivity times λ is 53.7 × 10⁻¹⁶ Ω m² in the ab plane and 34.3 along c, with a harmonic mean of 45.2."]}, "run_times": {"this_property": ["r²SCAN single point with band energies, 5 runs (20 atoms, 196 k-points): from 10 s (bands at 84 k-points) to 46 s (bands at 320 k-points) on 16 vCPUs, summing to 2.0 min.", "BoltzTraP2, band interpolation and Boltzmann transport, 3 runs (20 atoms): from 3 s (9 bands, 35 irreducible k-points) to 4 s (10 bands, 213 irreducible k-points) on 4 vCPUs (AMD EPYC), summing to 10 s.", "Together these used 33 vCPU-minutes."]}}